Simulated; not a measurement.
{"series": "Adsorption of SiH4 on fluorinated SiO₂", "what_changes": "its form and face", "about": "These values are gathered from the members' own records, and the series may have further members that aren't given here. A pair of members is compared in the methods that have both. The methods disagree on it if two put it in opposite orders, each by more than any stated margin, and it's otherwise too close to tell if one is within that margin. Signs are counted likewise. A percentage is null where the mean size is within the margin. Agreement between methods doesn't show that they're right.", "quantities": [{"quantity": "adsorption energy, in eV", "methods_and_checks": ["Plane-wave PAW DFT, with one adsorbate in a periodic slab's cell. A learned potential proposed the poses, r²SCAN+rVV10 relaxed the best, and the other functionals took its lowest structure, which they relaxed again on metals and left as it was elsewhere, so another form may be lower in them. Each value is for the lowest structure found in which the adsorbate stays whole, counted from the clean slab and the free adsorbate, and is negative for binding. A member that reacted in every start, or in effect in its lowest structure, is missing. Reactions weren't searched for and no barrier was calculated, so a member with no remark on a lower product may be only metastable too. Members can also differ in their cell, as each one's coverage shows, and unlike surfaces in their slab's thickness and in how fully they're ended."], "members": [{"member": "α-quartz SiO₂(0001) with 9.7 F per nm²", "note": "0.7 per nm²; no bond to the surface; its class is unchecked against measurements", "r²SCAN+rVV10": -0.17, "rev-vdW-DF2": -0.14, "RPBE-D3": -0.14, "HSE06-D3": -0.19, "ωB97M-V": -0.18}, {"member": "α-cristobalite SiO₂(101) with 4.9 F per nm²", "note": "0.6 per nm²; no bond to the surface; its class is unchecked against measurements", "r²SCAN+rVV10": -0.2, "rev-vdW-DF2": -0.18, "RPBE-D3": -0.19, "HSE06-D3": -0.24, "ωB97M-V": -0.22}, {"member": "amorphous SiO₂ with 4.1 F per nm²", "note": "0.7 per nm²; no bond to the surface, reaching below the outermost atoms; counted from a metastable form of the clean slab; its class is unchecked against measurements", "r²SCAN+rVV10": -0.27, "rev-vdW-DF2": -0.26, "RPBE-D3": -0.26, "HSE06-D3": -0.37, "ωB97M-V": -0.31}], "agreement": {"margin": 0.05, "all methods": {"on_each_member's_sign": {"agree": 3, "disagree": 0}, "on_each_pair's_order": {"agree": 2, "disagree": 0, "too_close_to_tell": 1}}, "rev-vdW-DF2 against r²SCAN+rVV10": {"on_each_member's_sign": {"agree": 3, "disagree": 0}, "on_each_pair's_order": {"agree": 2, "disagree": 0, "too_close_to_tell": 1}, "mean_difference": 0.02, "mean_absolute_difference_as_percent_of_the_mean_size": 9.4, "mean_absolute_difference_in_changes_between_members_as_percent_of_their_mean_size": 20.0}, "RPBE-D3 against r²SCAN+rVV10": {"on_each_member's_sign": {"agree": 3, "disagree": 0}, "on_each_pair's_order": {"agree": 2, "disagree": 0, "too_close_to_tell": 1}, "mean_difference": 0.0167, "mean_absolute_difference_as_percent_of_the_mean_size": 7.8, "mean_absolute_difference_in_changes_between_members_as_percent_of_their_mean_size": 20.0}, "HSE06-D3 against r²SCAN+rVV10": {"on_each_member's_sign": {"agree": 3, "disagree": 0}, "on_each_pair's_order": {"agree": 2, "disagree": 0, "too_close_to_tell": 1}, "mean_difference": -0.0533, "mean_absolute_difference_as_percent_of_the_mean_size": 25.0, "mean_absolute_difference_in_changes_between_members_as_percent_of_their_mean_size": 80.0}, "ωB97M-V against r²SCAN+rVV10": {"on_each_member's_sign": {"agree": 3, "disagree": 0}, "on_each_pair's_order": {"agree": 2, "disagree": 0, "too_close_to_tell": 1}, "mean_difference": -0.0233, "mean_absolute_difference_as_percent_of_the_mean_size": 10.9, "mean_absolute_difference_in_changes_between_members_as_percent_of_their_mean_size": 30.0}}}]}